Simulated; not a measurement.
{"property": "nucleation of a metal on a surface: a small cluster, flat against heaped", "metal": "Mo", "atoms": 4, "substrate": "bare TiC(100)", "series": ["Mo clusters on bare TiC(100), by the number of atoms", "Clusters of 4 atoms on bare TiC(100), by the metal", "Clusters of 4 Mo atoms, by the substrate"], "slab": "The slab was cut from the bulk crystal, with 4 atomic layers. The lowest 2 are held at the bulk's places. Its cell has 104 atoms. ", "method": "Plane-wave PAW DFT, with a dipole correction, a 3×3 k-mesh and 0.15 eV of Gaussian smearing, from which the energies are extrapolated to none. r²SCAN+rVV10 (cutoff 450 eV) chose the structures. RPBE (420 eV) and PBEsol (420 eV) relaxed those again wherever they give a value, with no wider search. All are on r²SCAN+rVV10's lattice. In the DFT code each final energy had a search for lower electronic states with collinear spins, which doesn't try every magnetic order. There is no spin–orbit, zero-point or thermal term, and no vibrations were calculated. The free atom is in each method's lowest state, which needn't be the real atom's.", "search": "The learned potentials PET-MAD-S v1.6.0 and PET-OMat-S v1.0.0 (with D3) and a third one relaxed 450 random, grown and altered starts, and any that split or came within 4.3 Å of its periodic image was dropped. r²SCAN+rVV10 at 450 eV on a 2×2 k-mesh shifted off Γ began to relax 17 of their low structures, and went on with 5, of which 3 had the full settings. A potential also chose some of the relaxations' steps, but every structure here ends on DFT's own forces (at most 0.06 eV/Å, or 0.08 in the other relaxed methods).", "definitions": "A cluster is heaped if an atom sits on top of others, or stands over 1.2 Å above one and clearly further from the slab, so an upright one counts. Any other is called flat, and can be tilted, puckered or even three-dimensional. Either may be a saddle. One under which a bond of the slab has parted counts apart, as reacted. Reactions, alloying and defects weren't searched for. But for their difference, the energies are of the lower of flat and heaped, and a positive binding is a gain.", "known_errors": "This method missed our own marks against measurements. In r²SCAN+rVV10, dimers' binding on metals had a median error of 47% (0.09 eV; always guessing the measured median gives 34%), too strong in 6 of 14, with the right sign in 10 of 11 changes over 0.1 eV. Lone atoms' binding, nearly all on metals, had a median error of 26% (0.53 eV; always guessing the measured median gives 15%), too strong in 21 of 26, with the right sign in 48 of 62 changes over 0.1 eV. Whether the flat cluster of six is the lower gave the observed wetting in 50 of 59 pairs, and wrongly said 'wets' in 9 and 'does not wet' in 0, while guessing that metals alone are wetted gets 50. No nitride, silica or passivated face was among these. A search of twice the effort from another seed, on 25 random pairs of this sort, ended over 0.1 eV lower for 8 of 129 structures and as much higher for 1 (by at most 1.2 eV, or 11% of that one's binding against free atoms). It found 6 forms that the first hadn't, and missed 3. With a denser mesh (and a metal one layer thicker) or a wider sheet, the binding per atom of 12 clusters of four against free atoms moved by at most 0.09 eV (2%). Heaped less flat moved by at most 0.11 eV (10% of its mean size), but for one case whose new search missed the lowest heap, by 2.0 eV.", "doubts": ["Some of these results are doubtful; see the notes after them."], "energies_eV": {"heaped less flat, for the whole cluster (positive if flat is lower)": {"r²SCAN+rVV10": 3.07, "RPBE": 2.62, "PBEsol": 3.02}, "binding per atom, against lone adatoms": {"r²SCAN+rVV10": 1.17, "RPBE": 1.14, "PBEsol": 1.23}, "binding of the last atom, against a lone adatom": {"r²SCAN+rVV10": 2.63, "RPBE": 2.39, "PBEsol": 2.6}, "energy per atom over the bulk metal": {"r²SCAN+rVV10": 1.51, "RPBE": 1.36, "PBEsol": 1.45}, "binding per atom, against free atoms": {"r²SCAN+rVV10": 4.47, "RPBE": 4.29, "PBEsol": 5.67}, "binding against two clusters, of 2 and 2 atoms": {"r²SCAN+rVV10": 3.16, "RPBE": 2.76, "PBEsol": 3.04}}, "agreement_on_the_sign": {"heaped less flat, for the whole cluster (positive if flat is lower)": "all 3 methods agree", "binding per atom, against lone adatoms": "all 3 methods agree"}, "structures_in_r²SCAN+rVV10": {"surface_cell_ang": [[11.02, 0.0], [0.0, 11.02]], "flat": {"shape": "planar", "raised_atoms": 0, "distances_between_neighbours_ang": [2.39, 2.39, 2.39, 2.39, 2.9], "each_atom's_nearest_in_the_slab_ang": ["C 1.98", "C 2.07", "C 2.07", "C 1.98"], "heights_over_the_clean_slab's_highest_atom_but_H_ang": [1.96, 2.06, 2.06, 1.96], "largest_move_of_a_slab_atom_but_H_ang": 0.13, "bader_charge_e": 0.93, "atoms'_Hirshfeld_moments_muB": [0.1, 0.7, 0.7, 0.1], "moment_of_the_cell_muB": 2.0, "work_function_eV": 3.85, "binding_within_the_cluster_lifted_off_and_frozen_eV": 7.15, "binding_of_that_frozen_cluster_to_the_slab_eV": 10.74, "distance_to_its_periodic_image_ang": 7.3, "atoms_from_its_middle_ang": ["Mo -1.86 -0.38 -0.05", "Mo 0.29 -1.42 0.05", "Mo -0.29 1.42 0.05", "Mo 1.86 0.38 -0.05"], "nearest_slab_atoms_ang": ["C 2.16 0.43 -2.01", "C -2.16 -0.43 -2.01", "C 0.43 -2.13 -1.88", "C -0.43 2.14 -1.88", "Ti 0.00 0.00 -2.18", "Ti -1.73 -2.61 -2.10", "Ti 1.73 2.61 -2.10", "Ti 2.60 -1.74 -2.10", "Ti -2.60 1.74 -2.10", "Ti -4.29 -0.86 -2.15", "Ti 4.29 0.86 -2.15"]}, "heaped": {"shape": "three-dimensional", "raised_atoms": 1, "distances_between_neighbours_ang": [2.14, 2.23, 2.58, 2.6, 2.86, 2.87], "each_atom's_nearest_in_the_slab_ang": ["C 2.42, C 2.43, Ti 2.52", "C 2.04", "C 2.03", "Ti 4.00"], "heights_over_the_clean_slab's_highest_atom_but_H_ang": [1.98, 2.04, 2.04, 3.81], "largest_move_of_a_slab_atom_but_H_ang": 0.11, "bader_charge_e": 0.95, "atoms'_Hirshfeld_moments_muB": [-0.7, -0.1, -0.1, 0.5], "moment_of_the_cell_muB": -0.3, "work_function_eV": 3.81, "binding_within_the_cluster_lifted_off_and_frozen_eV": 7.05, "binding_of_that_frozen_cluster_to_the_slab_eV": 7.77, "distance_to_its_periodic_image_ang": 8.2, "atoms_from_its_middle_ang": ["Mo 0.89 1.33 -0.49", "Mo 0.35 -1.48 -0.43", "Mo -1.51 -0.24 -0.43", "Mo 0.27 0.40 1.34"], "nearest_slab_atoms_ang": ["C -1.97 -0.16 -2.41", "C 0.61 -1.87 -2.41", "C 2.29 0.74 -2.37", "C -0.21 2.40 -2.37", "Ti 0.17 0.26 -2.65", "Ti 1.92 2.88 -2.62", "Ti -1.57 -2.35 -2.56", "Ti -2.39 2.00 -2.55", "Ti 2.76 -1.42 -2.56", "Ti -4.11 -0.58 -2.58", "Ti 1.05 -4.01 -2.58"]}}, "lone_adatom": {"binding_against_the_free_atom_eV": {"r²SCAN+rVV10": 3.3, "RPBE": 3.16, "PBEsol": 4.44}, "in_r²SCAN+rVV10": {"each_atom's_nearest_in_the_slab_ang": ["C 1.94, C 1.94"], "heights_over_the_clean_slab's_highest_atom_but_H_ang": [1.61], "largest_move_of_a_slab_atom_but_H_ang": 0.33, "bader_charge_e": 0.59, "atoms'_Hirshfeld_moments_muB": [0.0], "moment_of_the_cell_muB": 0.0, "work_function_eV": 3.85}}, "free_atom's_unpaired_electrons": {"r²SCAN+rVV10": 6.0, "RPBE": 6.0, "PBEsol": 6.0}, "bulk_metal_cohesive_energy_eV": {"r²SCAN+rVV10": 5.99, "RPBE": 5.65, "PBEsol": 7.12}, "clean_slab_in_r²SCAN+rVV10": {"work_function_eV": 4.5}, "other_runs": "Those of the lone adatom, the clean slab and the other references are in this pair's record of two atoms, and each smaller cluster's in its own.", "notes_on_the_results": {"doubts": ["With 3 Mo a reacted structure lies lower in r²SCAN+rVV10, so the intact ones that the energies use are only metastable."]}, "run_times": ["relaxations with a learned potential, and not DFT, 5 runs (108 atoms): 1 to 22 s each on one shared H100.", "search for a cluster's structures on the learned potential PET-MAD-S v1.6.0 (108 atoms): 886 s on 8 vCPUs (AMD EPYC).", "search for a cluster's structures on the learned potential PET-OMat-S v1.0.0 (108 atoms): 691 s on 8 vCPUs (AMD EPYC).", "r²SCAN+rVV10 points of a first look at a cluster, in the DFT code, 11 runs (108 atoms): 137 to 284 s each on 16 vCPUs (AMD EPYC, Intel Xeon).", "r²SCAN+rVV10 points of a first look at a cluster (first steps chosen on PET-MAD-S v1.6.0, corrected to them), in the DFT code, 3 runs (108 atoms): 286 to 398 s each on 16 vCPUs (AMD EPYC, Intel Xeon).", "r²SCAN+rVV10 points of a first look at a cluster (first steps chosen on PET-OMat-S v1.0.0, corrected to them), in the DFT code, 3 runs (108 atoms): 170 to 833 s each on 16 vCPUs (AMD EPYC, Intel Xeon).", "r²SCAN+rVV10 points that relax a cluster (first steps chosen on PET-MAD-S v1.6.0, corrected to them), in the DFT code, 2 runs (108 atoms): 287 to 1,290 s each on 16 vCPUs (AMD EPYC).", "r²SCAN+rVV10 points that relax a cluster, in the DFT code (108 atoms): 449 s on 16 vCPUs (AMD EPYC).", "r²SCAN+rVV10 points that relax a cluster, with the search for lower states (first steps chosen on PET-OMat-S v1.0.0, corrected to them), in the DFT code (108 atoms): 407 s on 32 vCPUs (AMD EPYC).", "r²SCAN+rVV10 points that relax a cluster, with the search for lower states (first steps chosen on PET-MAD-S v1.6.0, corrected to them), in the DFT code (108 atoms): 580 s on 32 vCPUs (AMD EPYC).", "r²SCAN+rVV10 points that relax a cluster, with the search for lower states, in the DFT code (108 atoms): 479 s on 32 vCPUs (AMD EPYC).", "RPBE points that relax a cluster, with the search for lower states (first steps chosen on PET-OMat-S v1.0.0, corrected to them), in the DFT code (108 atoms): 301 s on 32 vCPUs (AMD EPYC).", "PBEsol points that relax a cluster, with the search for lower states (first steps chosen on PET-OMat-S v1.0.0, corrected to them), in the DFT code (108 atoms): 418 s on 32 vCPUs (AMD EPYC).", "r²SCAN+rVV10 single points of a cluster lifted off its slab, with the search for lower states, in the DFT code, 2 runs (4 atoms): 199 to 552 s each on 8 vCPUs (AMD EPYC, Intel Xeon).", "RPBE points that relax a cluster, with the search for lower states (first steps chosen on PET-MAD-S v1.6.0, corrected to them), in the DFT code (108 atoms): 583 s on 32 vCPUs (Intel Xeon).", "PBEsol points that relax a cluster, with the search for lower states (first steps chosen on PET-MAD-S v1.6.0, corrected to them), in the DFT code (108 atoms): 474 s on 32 vCPUs (AMD EPYC)."]}